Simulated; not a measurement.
{"material": "Pm-3m FeNi₃(111) on R-3m B(10-11)", "family": "metals on semiconductors and insulators", "design": {"substrate": "B", "film": "FeNi3", "fit": 1}, "method": "One abrupt interface between two stoichiometric slabs in vacuum, at 0 K, with the film strained to the substrate. Indices are on the axes of each space group's standard setting. Each crystal was relaxed beforehand in r²SCAN+rVV10 in VASP. The learned potential PET-MAD ranked its faces and endings, and with D3 chose the arrangement, and but for magnetic metals and some other magnets set the film's thinning and inner displacements and each slab's far face, which DFT holds as they are. r²SCAN+rVV10 in our DFT code (PAW, 480 eV, dipole correction) relaxed up to 6 Å on each side of the interface, and the same atoms of each slab alone, for up to three pairs of endings. The values are those of the pair with the highest work of separation less the cost of its two cuts, which is the potential's less what the bare slabs gain in DFT. Band edges are those of the unstrained bulk crystals in HSE06, plus any spin–orbit shift from r²SCAN in VASP, lined up by the atoms' potentials in each slab's middle, and followed to the interface along any field there.", "check_against_measurements": {"summary": "The barriers were compared with published measurements on 249 pairs, whatever face was measured and with a pair's two barriers related by its measured gap, and were 0.45 eV off for electrons and 0.53 for holes (root mean square), with the largest misses on wide gaps. Their differences between two substrates under one metal beat predicting none, though for electrons only narrowly without the gaps of over 5 eV, but those between two metals on one substrate didn't: they were 0.44 eV off against 0.38, though 70% of those measured at 0.2 eV or more had the right sign. The works were compared with those of 62 pairs, mostly from liquid drops on ceramics or glass and then raised by 28% (the median by which the solid metals' calculated surface energies exceed their liquids' measured surface tensions), and were 0.76 J/m² too high on average, most of all on nitrides, SiC and diamond, and their differences were worse than predicting none (1.04 against 0.54 J/m²). The dipole is unchecked. Where two metals' barriers were calculated to differ by 0.65 eV or more, the measured difference was typically a third of that, so a ranking of metals is the calculation's, and may not hold in real contacts. The 25 electron barriers that were calculated at 0.6 eV or less, with 1.5 eV or more for holes, were 0.5 eV too low on average. About a fifth of the library was added after this comparison: most of its magnets, ordered alloys and semimetals, every crystal of over 24 atoms, and those with Pr, Nd or a noble gas. Eleven electron barriers with those metals, seven of them Cr's, were then 0.77 eV off, or 0.43 without Cr on BN, which was 2.2 eV too low. Three more were stopped unfinished.", "properties": {"electron barrier": {"bar": "missed, with an error in a change of substrate of 0.63 eV, against a bar of 0.40 and 1.31 for predicting no change", "least_change_taken_as_resolved": "0.65 eV"}, "hole barrier": {"bar": "missed, with an error in a change of substrate of 0.80 eV, against a bar of 0.40 and 1.71 for predicting no change", "least_change_taken_as_resolved": "0.8 eV"}}, "failed": {"a barrier's change between two metals on one substrate": "an error of 0.44 eV, against a bar of 0.40 and 0.38 for predicting no change", "work of separation": "an error in a change of 1.04 J/m², against a bar of 0.45 and 0.54 for predicting no change"}}, "known_limit": "Against measurements of liquid metals on crystals with a gap, this method's works of separation did worse than predicting no change. They are those of ideal, clean faces, and can be many times the measured ones, above all on diamond, SiC and nitrides. Our DFT code often warns that a k-mesh, which is shifted off Γ, lacks the crystal's symmetry. For 107 bulk crystals with that warning, the HSE06 gaps were within 0.1 eV of VASP's. Its effect on the slabs is untested.", "warnings": ["Nothing tests how far the two crystals would react in time, or whether this interface could be grown. Other faces, endings or oxygen contents can give very different values."], "caution": "Some of these results are doubtful; see the notes after them.", "substrate": {"formula": "B", "space_group": "R-3m", "lattice_lengths_A": [4.896, 4.896, 12.508], "face": "(10-11)", "cells_in_the_ending": 1, "outer_planes_before_relaxing": "B₂, B₂ at 0.6 Å, B₄ at 1.5 Å, B₂ at 2.4 Å", "hse06_gap_eV": 2.05, "r2scan_rvv10_gap_without_spin_orbit_coupling_eV": 1.59, "spin_orbit_coupling_included": false, "bare_ionisation_energy_eV": 5.28, "bare_electron_affinity_eV": 3.23}, "film": {"formula": "FeNi3", "space_group": "Pm-3m", "lattice_lengths_A": [3.505, 3.505, 3.505], "face": "(111)", "cells_in_the_ending": 1, "outer_planes_before_relaxing": "FeNi₃, FeNi₃ at 2.0 Å", "on_the_relaxed_bare_face": "each element's outermost atom lies at a depth of 0.0 Å for Fe and 0.0 Å for Ni", "note": "The lattice lengths are the unstrained crystal's, and the bare levels the strained film's.", "bare_work_function_eV": 5.12}, "fit": "1 cell of FeNi₃(111) on 1 of B(10-11), with [1-10] along [1-210], in 21.6 Å² and 72 atoms; the film is strained by +2.6% and −1.2% in the plane and −0.7% along its normal", "values": {"electron_barrier_eV": 1.61, "hole_barrier_eV": 0.44, "work_of_separation_J_per_m2": 4.54, "shortest_distance_across_A": 2.04, "interface_dipole_eV": 0.28}, "standard_errors": {}, "definitions": {"electron_barrier_eV": "The substrate's conduction edge less the Fermi level.", "hole_barrier_eV": "The Fermi level less the substrate's valence edge.", "work_of_separation_J_per_m2": "The energy to part the interface into two relaxed slabs, with the film still strained.", "shortest_distance_across_A": "The shortest distance between an atom of the substrate and one of the film.", "interface_dipole_eV": "How far joining raises the film's levels against the substrate's, from where a common vacuum level puts them."}, "search": ["the learned potential PET-MAD, with D3's dispersion, relaxed 32 placings, and has a work of separation of 4.80 J/m² for this one", "B ends, before relaxing and in one cell of its face, in B₂, B₂ at 0.6 Å, B₄ at 1.5 Å, B₂ at 2.4 Å", "FeNi₃ ends, before relaxing and in one cell of its face, in FeNi₃, FeNi₃ at 2.0 Å", "the potential has no spin, and was given Cr in place of Fe", "in the search, ferromagnetic FeNi₃ kept its bulk's structure throughout"], "other_endings": [], "bonding": "shortest distance across 2.04 Å (Ni–B, the film's atom first); contacts within 1.17 times their covalent radii and 0.7 Å of both atoms' shortest: Ni–B 23.2 per nm² at 2.04–2.21 Å, Fe–B 13.9 per nm² at 2.14–2.38 Å", "structure": {"cell_A": [[4.896, 0.0, 0.0], [-2.448, 4.403, 0.0], [0.0, 0.0, 40.32]], "symbols": "B B B B B B B B B B B B B B B B B B B B B B B B B B B B B B B B B B B B B B B B B B B B B B B B Fe Ni Ni Ni Fe Ni Ni Ni Fe Ni Ni Ni Fe Ni Ni Ni Fe Ni Ni Ni Fe Ni Ni Ni", "substrate_atoms": 48, "positions_from_the_learned_potential_A": [[2.45, 1.08, 7.02], [2.45, 2.67, 7.07], [0.9, 1.88, 7.45], [-0.9, 1.88, 7.46], [1.56, 0.41, 8.31], [3.34, 0.41, 8.32], [-1.57, 3.31, 8.38], [1.57, 3.31, 8.38], [-1.0, 1.84, 9.25], [1.01, 1.84, 9.25], [2.45, 0.91, 9.73], [2.45, 2.69, 9.82], [0.0, 2.36, 10.85], [0.0, 4.17, 10.95], [-1.44, 3.22, 11.43], [1.44, 3.22, 11.43], [-0.87, 1.75, 12.28], [0.87, 1.75, 12.28], [3.32, 0.25, 12.36], [1.58, 0.25, 12.36], [1.44, 3.18, 13.2], [-1.44, 3.18, 13.2], [0.0, 2.24, 13.71], [-0.0, 4.02, 13.8], [2.45, 3.74, 14.85], [-0.0, 1.12, 14.94], [3.45, 0.18, 15.45], [1.44, 0.18, 15.45], [1.58, 3.11, 16.29], [-1.58, 3.11, 16.29], [0.87, 1.61, 16.37], [-0.87, 1.61, 16.37], [1.44, 0.14, 17.22], [3.45, 0.14, 17.22], [2.45, 3.6, 17.7], [-0.0, 0.99, 17.8], [2.44, 0.67, 18.84], [2.44, 2.47, 18.91], [0.98, 1.53, 19.38], [3.86, 1.53, 19.44], [1.56, 0.05, 20.26], [3.28, 0.06, 20.29], [-1.61, 2.96, 20.34], [1.54, 2.97, 20.28], [3.95, 1.49, 21.24], [0.9, 1.49, 21.11], [2.35, 0.57, 21.72], [2.31, 2.42, 21.74], [-1.61, 2.98, 33.3], [-0.38, 0.78, 33.3], [2.07, 0.78, 33.3], [0.84, 2.98, 33.3], [3.29, 0.04, 31.29], [2.07, 2.24, 31.29], [-0.38, 2.24, 31.29], [0.84, 0.04, 31.29], [0.84, 1.51, 29.28], [-0.38, 3.71, 29.28], [2.07, 3.71, 29.28], [3.29, 1.51, 29.28], [-1.61, 2.98, 27.28], [-0.38, 0.78, 27.28], [2.07, 0.78, 27.28], [0.84, 2.98, 27.28], [3.29, 0.04, 25.27], [2.07, 2.24, 25.27], [-0.38, 2.24, 25.27], [0.84, 0.04, 25.27], [0.84, 1.51, 23.26], [-0.38, 3.71, 23.26], [2.07, 3.71, 23.26], [3.29, 1.51, 23.26]], "relaxed_positions_A": [[2.45, 1.08, 7.02], [2.45, 2.67, 7.07], [0.9, 1.88, 7.45], [-0.9, 1.88, 7.46], [1.56, 0.41, 8.31], [3.34, 0.41, 8.32], [-1.57, 3.31, 8.38], [1.57, 3.31, 8.38], [-1.0, 1.84, 9.25], [1.01, 1.84, 9.25], [2.45, 0.91, 9.73], [2.45, 2.69, 9.82], [0.0, 2.36, 10.85], [0.0, 4.17, 10.95], [-1.44, 3.22, 11.43], [1.44, 3.22, 11.43], [-0.87, 1.75, 12.28], [0.87, 1.75, 12.28], [3.32, 0.25, 12.36], [1.58, 0.25, 12.36], [1.44, 3.18, 13.2], [-1.44, 3.18, 13.2], [0.0, 2.24, 13.71], [0.0, 4.02, 13.8], [2.45, 3.74, 14.85], [0.0, 1.12, 14.94], [3.45, 0.18, 15.45], [1.44, 0.18, 15.45], [1.58, 3.11, 16.29], [-1.58, 3.11, 16.29], [0.87, 1.61, 16.37], [-0.87, 1.61, 16.37], [1.44, 0.14, 17.22], [3.45, 0.14, 17.22], [2.45, 3.6, 17.71], [0.0, 0.98, 17.81], [2.45, 0.69, 18.85], [2.45, 2.48, 18.93], [1.0, 1.53, 19.39], [3.87, 1.54, 19.46], [1.57, 0.07, 20.27], [3.29, 0.08, 20.3], [-1.59, 2.97, 20.36], [1.56, 2.98, 20.32], [3.94, 1.51, 21.26], [0.92, 1.51, 21.11], [2.38, 0.59, 21.75], [2.37, 2.43, 21.78], [-1.62, 3.03, 33.38], [-0.4, 0.83, 33.38], [2.05, 0.83, 33.38], [0.83, 3.03, 33.38], [3.27, 0.1, 31.38], [2.05, 2.3, 31.38], [-0.4, 2.3, 31.38], [0.83, 0.1, 31.38], [0.83, 1.57, 29.37], [-0.4, 3.77, 29.37], [2.05, 3.77, 29.37], [3.27, 1.57, 29.37], [-1.62, 3.0, 27.35], [-0.4, 0.8, 27.36], [2.05, 0.81, 27.36], [0.83, 3.0, 27.35], [3.25, 0.03, 25.34], [2.05, 2.24, 25.35], [-0.39, 2.23, 25.35], [0.81, 0.05, 25.35], [0.78, 1.47, 23.25], [-0.41, 3.72, 23.37], [2.04, 3.65, 23.38], [3.29, 1.48, 23.37]], "largest_force_eV_per_A": 0.039}, "notes_on_the_results": {"warnings": ["Alone, the slab of B has states deep in its gap, as a face that isn't fully reconstructed does. Its bare levels, the dipole and the work may therefore be far from a real surface's, and so may the line-up where the crystals hardly bond."]}, "run_times": ["structure search with the learned potential PET-MAD and D3 (72 atoms): 188 s on 16 vCPUs (AMD EPYC).", "r²SCAN+rVV10 potentials and edges of a bulk crystal in our DFT code (12 atoms): 4 s on 16 vCPUs (AMD EPYC).", "HSE06 band edges of a bulk crystal in our DFT code (12 atoms): 7 s on 16 vCPUs (Intel Xeon).", "r²SCAN+rVV10 relaxation of a slab in our DFT code, 3 runs (24 to 72 atoms): 56 to 401 s each on 16 vCPUs (AMD EPYC, Intel Xeon).", "r²SCAN+rVV10 single point of a slab in our DFT code, 3 runs (24 to 72 atoms): 34 to 1,120 s each on 16 vCPUs (AMD EPYC, Intel Xeon)."]}